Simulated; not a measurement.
{"material": "Pm-3m TiTc(110) on C2/m BaBiO₃(111)", "family": "metals on semiconductors and insulators", "design": {"substrate": "BaBiO3", "film": "TiTc", "fit": 1}, "method": "One abrupt interface between two stoichiometric slabs in vacuum, at 0 K, with the film strained to the substrate. Indices are on the axes of each space group's standard setting. Each crystal was relaxed beforehand in r²SCAN+rVV10 in VASP. The learned potential PET-MAD ranked its faces and endings, and with D3 chose the arrangement, and but for magnetic metals and some other magnets set the film's thinning and inner displacements and each slab's far face, which DFT holds as they are. r²SCAN+rVV10 in our DFT code (PAW, 480 eV, dipole correction) relaxed up to 6 Å on each side of the interface, and the same atoms of each slab alone, for up to three pairs of endings. The values are those of the pair with the highest work of separation less the cost of its two cuts, which is the potential's less what the bare slabs gain in DFT. Band edges are those of the unstrained bulk crystals in HSE06, plus any spin–orbit shift from r²SCAN in VASP, lined up by the atoms' potentials in each slab's middle, and followed to the interface along any field there.", "check_against_measurements": {"summary": "The barriers were compared with published measurements on 249 pairs, whatever face was measured and with a pair's two barriers related by its measured gap, and were 0.45 eV off for electrons and 0.53 for holes (root mean square), with the largest misses on wide gaps. Their differences between two substrates under one metal beat predicting none, though for electrons only narrowly without the gaps of over 5 eV, but those between two metals on one substrate didn't: they were 0.44 eV off against 0.38, though 70% of those measured at 0.2 eV or more had the right sign. The works were compared with those of 62 pairs, mostly from liquid drops on ceramics or glass and then raised by 28% (the median by which the solid metals' calculated surface energies exceed their liquids' measured surface tensions), and were 0.76 J/m² too high on average, most of all on nitrides, SiC and diamond, and their differences were worse than predicting none (1.04 against 0.54 J/m²). The dipole is unchecked. Where two metals' barriers were calculated to differ by 0.65 eV or more, the measured difference was typically a third of that, so a ranking of metals is the calculation's, and may not hold in real contacts. The 25 electron barriers that were calculated at 0.6 eV or less, with 1.5 eV or more for holes, were 0.5 eV too low on average. About a fifth of the library was added after this comparison: most of its magnets, ordered alloys and semimetals, every crystal of over 24 atoms, and those with Pr, Nd or a noble gas. Eleven electron barriers with those metals, seven of them Cr's, were then 0.77 eV off, or 0.43 without Cr on BN, which was 2.2 eV too low. Three more were stopped unfinished.", "properties": {"electron barrier": {"bar": "missed, with an error in a change of substrate of 0.63 eV, against a bar of 0.40 and 1.31 for predicting no change", "least_change_taken_as_resolved": "0.65 eV"}, "hole barrier": {"bar": "missed, with an error in a change of substrate of 0.80 eV, against a bar of 0.40 and 1.71 for predicting no change", "least_change_taken_as_resolved": "0.8 eV"}}, "failed": {"a barrier's change between two metals on one substrate": "an error of 0.44 eV, against a bar of 0.40 and 0.38 for predicting no change", "work of separation": "an error in a change of 1.04 J/m², against a bar of 0.45 and 0.54 for predicting no change"}}, "known_limit": "Against measurements of liquid metals on crystals with a gap, this method's works of separation did worse than predicting no change. They are those of ideal, clean faces, and can be many times the measured ones, above all on diamond, SiC and nitrides. Our DFT code often warns that a k-mesh, which is shifted off Γ, lacks the crystal's symmetry. For 107 bulk crystals with that warning, the HSE06 gaps were within 0.1 eV of VASP's. Its effect on the slabs is untested.", "warnings": ["Spin–orbit coupling may close or invert BaBiO₃'s gap, which these edges don't allow for, so they may be out by a few tenths of an eV.", "Nothing tests how far the two crystals would react in time, or whether this interface could be grown. Other faces, endings or oxygen contents can give very different values."], "caution": "Some of these results are doubtful; see the notes after them.", "substrate": {"formula": "BaBiO3", "space_group": "C2/m", "lattice_lengths_A": [10.615, 6.133, 6.196], "face": "(111)", "cells_in_the_ending": 1, "outer_planes_before_relaxing": "O₂, Ba₂Bi₂O at 1.3 Å, O at 1.6 Å, O₂ at 2.7 Å", "on_the_relaxed_bare_face": "each element's outermost atom lies at a depth of 0.0 Å for O, 0.9 Å for Bi and 1.0 Å for Ba", "hse06_gap_eV": 0.59, "r2scan_rvv10_gap_without_spin_orbit_coupling_eV": 0.24, "spin_orbit_coupling_included": true, "bare_ionisation_energy_eV": 5.14, "bare_electron_affinity_eV": 4.55}, "film": {"formula": "TiTc", "space_group": "Pm-3m", "lattice_lengths_A": [3.088, 3.088, 3.088], "face": "(110)", "cells_in_the_ending": 1, "outer_planes_before_relaxing": "TiTc, TiTc at 2.2 Å", "on_the_relaxed_bare_face": "each element's outermost atom lies at a depth of 0.0 Å for Tc and 0.1 Å for Ti", "note": "The lattice lengths are the unstrained crystal's, and the bare levels the strained film's.", "bare_work_function_eV": 4.64}, "fit": "4 cells of TiTc(110) on 1 of BaBiO₃(111), with [001] along [1-10], in 53.4 Å² and 128 atoms; the film is strained by −0.1% and −0.8% in the plane and +0.6% along its normal", "values": {"electron_barrier_eV": -0.39, "hole_barrier_eV": 0.98, "work_of_separation_J_per_m2": 3.87, "shortest_distance_across_A": 1.96, "interface_dipole_eV": 0.48}, "standard_errors": {"electron_barrier_eV": 0.39, "hole_barrier_eV": 0.39, "interface_dipole_eV": 0.39}, "definitions": {"electron_barrier_eV": "The substrate's conduction edge less the Fermi level.", "hole_barrier_eV": "The Fermi level less the substrate's valence edge.", "work_of_separation_J_per_m2": "The energy to part the interface into two relaxed slabs, with the film still strained.", "shortest_distance_across_A": "The shortest distance between an atom of the substrate and one of the film.", "interface_dipole_eV": "How far joining raises the film's levels against the substrate's, from where a common vacuum level puts them.", "standard_errors": "Rough allowances for tied endings, a field in a slab, charge in r²SCAN's bands or a semimetal's gap on the k-mesh. They aren't statistical, and leave out the method's own error."}, "search": ["the learned potential PET-MAD, with D3's dispersion, relaxed 32 placings of 2 pairs of endings, and has a work of separation of 4.11 J/m² for this one", "BaBiO₃ ends, before relaxing and in one cell of its face, in O₂, Ba₂Bi₂O at 1.3 Å, O at 1.6 Å, O₂ at 2.7 Å", "TiTc ends, before relaxing and in one cell of its face, in TiTc, TiTc at 2.2 Å"], "other_endings": ["in the same DFT with BaBiO₃ ending in O, O at 0.5 Å, Ba₂Bi₂O at 1.8 Å, O at 2.1 Å (the cut goes through a plane of O₂, and leaves it partly filled, with O), which ranks 0.33 J/m² behind: electron barrier −0.25 eV, hole barrier 0.83 eV, dipole +0.28 eV and work of separation 3.61 J/m², with a bare ionisation energy of 5.20 eV for BaBiO₃ and Ti–O nearest across (its joined cell's furthest atom, of O, moved 1.90 Å; less sure, for charge in r²SCAN's own bands, a negative barrier, a rearranged joined cell and the start of a reaction or of mixing)"], "bonding": "shortest distance across 1.96 Å (Ti–O, the film's atom first); contacts within 1.17 times their covalent radii and 0.7 Å of both atoms' shortest: Ti–O 11.2 per nm² at 1.96–2.02 Å, Tc–O 5.6 per nm² at 2.17–2.21 Å, Tc–Bi 1.9 per nm² at 2.83 Å", "structure": {"cell_A": [[6.13, 0.0, 0.0], [0.037, 8.718, 0.0], [0.0, 0.0, 50.4]], "symbols": "O O O Ba Bi Bi Ba O O O O O O Ba Bi Bi Ba O O O O O O Ba Bi Bi Ba O O O O O O Ba Bi Bi Ba O O O O O O Ba Bi Bi Ba O O O O O O Ba Bi Bi Ba O O O O O O Ba Bi Bi Ba O O O O O O Ba Bi Bi Ba O O O Ti Tc Ti Tc Ti Tc Ti Tc Ti Tc Ti Tc Ti Tc Ti Tc Ti Tc Ti Tc Ti Tc Ti Tc Ti Tc Ti Tc Ti Tc Ti Tc Ti Tc Ti Tc Ti Tc Ti Tc Ti Tc Ti Tc Ti Tc Ti Tc", "substrate_atoms": 80, "positions_from_the_learned_potential_A": [[5.2, 4.21, 6.99], [1.38, 8.54, 6.93], [3.27, 1.9, 8.02], [0.08, 2.0, 7.89], [3.34, 4.17, 7.82], [3.01, 8.54, 8.13], [0.17, 6.3, 7.98], [3.08, 6.43, 8.19], [4.96, 8.49, 8.92], [1.15, 3.94, 9.39], [1.97, 8.65, 9.91], [4.2, 4.19, 9.81], [0.09, 6.28, 10.82], [2.96, 6.27, 11.04], [6.06, 8.53, 11.03], [6.03, 4.18, 11.01], [2.96, 2.1, 11.04], [5.8, 2.1, 11.25], [1.62, 4.17, 12.25], [4.23, 8.23, 12.4], [4.78, 4.51, 12.72], [1.26, 8.57, 12.86], [3.2, 1.94, 13.84], [6.01, 2.0, 14.07], [2.97, 4.2, 14.1], [2.99, 8.56, 14.1], [6.06, 6.41, 14.12], [2.75, 6.47, 14.35], [4.72, 8.56, 15.33], [1.16, 3.9, 15.47], [1.72, 0.18, 15.8], [4.33, 4.24, 15.94], [0.17, 6.33, 16.92], [2.99, 6.39, 17.15], [6.08, 8.59, 17.17], [6.06, 4.24, 17.17], [3.0, 2.08, 17.2], [5.82, 2.14, 17.43], [1.66, 4.23, 18.41], [4.27, 8.29, 18.55], [4.83, 4.57, 18.87], [1.31, 8.63, 19.02], [3.24, 2.0, 19.99], [6.06, 2.06, 20.22], [3.02, 4.27, 20.25], [3.04, 8.62, 20.25], [6.11, 6.47, 20.28], [2.79, 6.53, 20.51], [4.77, 8.62, 21.49], [1.21, 3.96, 21.63], [1.77, 0.24, 21.95], [4.37, 4.3, 22.09], [0.22, 6.39, 23.07], [3.03, 6.45, 23.3], [6.12, 8.66, 23.33], [6.1, 4.3, 23.33], [3.04, 2.15, 23.35], [5.86, 2.2, 23.59], [1.71, 4.29, 24.56], [4.31, 8.35, 24.7], [4.87, 4.63, 25.03], [1.35, 8.69, 25.17], [3.46, 2.13, 26.19], [0.01, 2.11, 26.38], [3.09, 4.32, 26.34], [3.08, 8.68, 26.39], [0.04, 6.56, 26.34], [2.71, 6.47, 26.6], [4.73, 0.06, 28.42], [1.31, 3.74, 28.17], [1.5, 0.31, 28.51], [4.51, 4.41, 28.4], [0.43, 6.43, 29.05], [3.15, 6.68, 29.16], [0.1, 8.42, 29.86], [0.04, 4.45, 29.68], [3.2, 2.18, 29.18], [5.54, 1.95, 31.32], [2.56, 5.49, 31.42], [2.52, 1.08, 31.41], [4.06, 3.69, 43.4], [5.6, 5.88, 43.47], [4.07, 5.88, 41.3], [5.59, 3.7, 41.32], [4.06, 3.7, 39.13], [5.6, 5.88, 39.14], [4.07, 5.87, 36.96], [5.59, 3.69, 36.94], [4.07, 3.68, 34.76], [5.61, 5.88, 34.77], [4.07, 5.85, 32.62], [5.62, 3.76, 32.55], [4.08, 8.05, 43.4], [5.58, 1.52, 43.47], [4.05, 1.52, 41.3], [5.61, 8.05, 41.32], [4.08, 8.06, 39.13], [5.58, 1.52, 39.14], [4.05, 1.52, 36.95], [5.61, 8.05, 36.95], [4.07, 8.05, 34.78], [5.59, 1.5, 34.75], [4.07, 1.52, 32.56], [5.63, 7.94, 32.56], [1.0, 3.69, 43.4], [2.54, 5.88, 43.47], [1.01, 5.88, 41.3], [2.53, 3.7, 41.32], [0.99, 3.7, 39.13], [2.54, 5.88, 39.14], [1.0, 5.87, 36.95], [2.52, 3.69, 36.96], [0.99, 3.69, 34.75], [2.55, 5.87, 34.78], [1.05, 5.88, 32.61], [2.54, 3.68, 32.7], [1.01, 8.05, 43.4], [2.52, 1.52, 43.47], [0.99, 1.52, 41.3], [2.55, 8.05, 41.32], [1.01, 8.06, 39.13], [2.52, 1.52, 39.14], [0.98, 1.52, 36.95], [2.54, 8.05, 36.96], [1.02, 8.06, 34.76], [2.51, 1.52, 34.77], [0.98, 1.55, 32.52], [2.57, 8.05, 32.71]], "relaxed_positions_A": [[5.2, 4.21, 6.99], [1.38, 8.54, 6.93], [3.27, 1.9, 8.02], [0.08, 2.0, 7.89], [3.34, 4.17, 7.82], [3.01, 8.54, 8.13], [0.17, 6.3, 7.98], [3.08, 6.43, 8.19], [4.96, 8.49, 8.92], [1.15, 3.94, 9.39], [1.97, 8.65, 9.91], [4.2, 4.19, 9.81], [0.09, 6.28, 10.82], [2.96, 6.27, 11.04], [6.06, 8.53, 11.03], [6.03, 4.18, 11.01], [2.96, 2.1, 11.04], [5.8, 2.1, 11.25], [1.62, 4.17, 12.25], [4.23, 8.23, 12.4], [4.78, 4.51, 12.72], [1.26, 8.57, 12.86], [3.2, 1.94, 13.84], [6.01, 2.0, 14.07], [2.97, 4.2, 14.1], [2.99, 8.56, 14.1], [6.06, 6.41, 14.12], [2.75, 6.47, 14.35], [4.72, 8.56, 15.33], [1.16, 3.9, 15.47], [1.72, 0.18, 15.8], [4.33, 4.24, 15.94], [0.17, 6.33, 16.92], [2.99, 6.39, 17.15], [6.08, 8.59, 17.17], [6.06, 4.24, 17.17], [3.0, 2.08, 17.2], [5.82, 2.14, 17.43], [1.66, 4.23, 18.41], [4.27, 8.29, 18.55], [4.83, 4.57, 18.87], [1.31, 8.63, 19.02], [3.24, 2.0, 19.99], [6.06, 2.06, 20.22], [3.02, 4.27, 20.25], [3.04, 8.62, 20.25], [6.11, 6.47, 20.28], [2.79, 6.53, 20.51], [4.77, 8.62, 21.49], [1.21, 3.96, 21.63], [1.77, 0.24, 21.95], [4.37, 4.3, 22.09], [0.22, 6.39, 23.07], [3.03, 6.45, 23.3], [6.12, 8.66, 23.33], [6.1, 4.3, 23.33], [3.04, 2.15, 23.35], [5.86, 2.2, 23.59], [1.71, 4.29, 24.56], [4.31, 8.35, 24.7], [4.87, 4.63, 25.03], [1.35, 8.69, 25.17], [3.44, 2.12, 26.13], [-0.01, 2.1, 26.37], [3.08, 4.3, 26.35], [3.08, 8.68, 26.39], [0.05, 6.55, 26.34], [2.69, 6.45, 26.57], [4.74, 0.09, 28.41], [1.33, 3.78, 28.09], [1.52, 0.29, 28.57], [4.5, 4.39, 28.38], [0.39, 6.43, 29.02], [3.12, 6.65, 29.15], [0.08, 8.41, 29.87], [0.05, 4.44, 29.65], [3.2, 2.17, 29.21], [5.56, 1.95, 31.38], [2.55, 5.52, 31.45], [2.53, 1.11, 31.45], [4.07, 3.68, 43.44], [5.61, 5.87, 43.5], [4.08, 5.87, 41.34], [5.6, 3.69, 41.36], [4.07, 3.69, 39.17], [5.61, 5.87, 39.17], [4.08, 5.87, 37.0], [5.6, 3.69, 37.0], [4.08, 3.68, 34.8], [5.61, 5.88, 34.82], [4.09, 5.88, 32.66], [5.62, 3.74, 32.63], [4.09, 8.04, 43.44], [5.59, 1.51, 43.5], [4.06, 1.51, 41.34], [5.62, 8.05, 41.36], [4.09, 8.05, 39.17], [5.59, 1.51, 39.17], [4.06, 1.51, 37.01], [5.62, 8.06, 37.0], [4.09, 8.05, 34.82], [5.59, 1.5, 34.82], [4.07, 1.52, 32.61], [5.64, 7.95, 32.61], [1.01, 3.68, 43.44], [2.55, 5.87, 43.5], [1.02, 5.87, 41.34], [2.54, 3.69, 41.36], [1.0, 3.69, 39.17], [2.54, 5.87, 39.17], [1.0, 5.87, 37.0], [2.53, 3.68, 36.99], [1.0, 3.68, 34.8], [2.55, 5.87, 34.81], [1.02, 5.91, 32.67], [2.54, 3.73, 32.74], [1.02, 8.04, 43.44], [2.53, 1.51, 43.5], [1.0, 1.51, 41.34], [2.56, 8.05, 41.36], [1.02, 8.05, 39.17], [2.53, 1.51, 39.17], [1.0, 1.51, 37.01], [2.55, 8.04, 37.0], [1.02, 8.06, 34.82], [2.52, 1.51, 34.82], [1.0, 1.55, 32.58], [2.57, 8.09, 32.74]], "largest_force_eV_per_A": 0.044}, "notes_on_the_results": {"warnings": ["The Fermi level has reached r²SCAN's own conduction band, whose carriers hold it back, so the barriers are less sure. The edges are read just behind the relaxed atoms.", "A negative barrier's size isn't reliable, since the edges were corrected after the charge had settled, and the k-mesh misses the band's extremum. It means that there is little or no barrier, and that the other is about the gap.", "The joined cell has rearranged, moving an atom of O in BaBiO₃ by 2.4 Å, and another search could end elsewhere.", "The crystals have begun to react or mix, and the values include that. These atoms have lost at least half of their shortest bonds to their own crystal, and are bonded to the other: 3 O of BaBiO₃ (from Bi to Ti)."]}, "run_times": ["structure search with the learned potential PET-MAD and D3 (128 atoms): 390 s on 16 vCPUs (AMD EPYC).", "r²SCAN+rVV10 potentials and edges of a bulk crystal in our DFT code (10 atoms): 6 s on 16 vCPUs (Intel Xeon).", "HSE06 band edges of a bulk crystal in our DFT code (10 atoms): 16 s on 16 vCPUs (AMD EPYC).", "r²SCAN+rVV10 relaxation of a slab in our DFT code, 5 runs (48 to 128 atoms): 139 to 741 s each on 16 vCPUs (Intel Xeon).", "r²SCAN+rVV10 single point of a slab in our DFT code, 5 runs (48 to 128 atoms): 72 to 389 s each on 16 vCPUs (Intel Xeon)."]}